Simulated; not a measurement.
{"material": "P6₃/mmc WSe₂(0001) on P2₁/m ZrS₃(001)", "family": "junctions of semiconductors and insulators", "design": {"substrate": "ZrS3", "film": "WSe2", "fit": 1}, "method": "One abrupt interface between two stoichiometric slabs in vacuum, at 0 K, with the film strained to the substrate. Indices are on the axes of each space group's standard setting. Each crystal was relaxed beforehand in r²SCAN+rVV10 in VASP. The learned potential PET-MAD ranked its faces and endings, and with D3 chose the arrangement, and but for magnetic metals and some other magnets set the film's thinning and inner displacements and each slab's far face, which DFT holds as they are. r²SCAN+rVV10 in our DFT code (PAW, 480 eV, dipole correction) relaxed up to 6 Å on each side of the interface, and the same atoms of each slab alone, for up to three pairs of endings. The values are those of the pair with the highest work of separation less the cost of its two cuts, which is the potential's less what the bare slabs gain in DFT. Band edges are those of the unstrained bulk crystals in HSE06, plus any spin–orbit shift from r²SCAN in VASP, lined up by the atoms' potentials in each slab's middle, and followed to the interface along any field there.", "check_against_measurements": {"summary": "The valence offsets were compared with published measurements on 103 pairs, whatever face was measured, and the conduction offsets on 40, many of them derived from measured gaps. They were 0.91 and 0.93 eV off (root mean square). Half of the valence offsets were within 0.38 eV, but 19 missed by over 1 eV, and the worst by 3.9 eV. Sorted afterwards, those with a face that is said to be made neutral by a partly filled plane, or with a warning of a field, did no better than predicting no change, and those with a gap of over 6 eV were about 1.2 eV off. The work and the dipole are unchecked. About a fifth of the library was added after this comparison: most of its magnets, ordered alloys and semimetals, every crystal of over 24 atoms, and those with Pr, Nd or a noble gas.", "properties": {"valence offset": {"bar": "missed, with a mean error in a change of 0.92 eV, against a bar of 0.35 and 1.76 for predicting no change", "least_change_taken_as_resolved": "0.95 eV"}, "conduction offset": {"bar": "missed, with a mean error in a change of 0.70 eV, against a bar of 0.35 and 1.42 for predicting no change", "least_change_taken_as_resolved": "0.95 eV"}}}, "warnings": ["Nothing tests how far the two crystals would react in time, or whether this interface could be grown. Other faces, endings or oxygen contents can give very different values."], "caution": "Some of these results are doubtful; see the notes after them.", "substrate": {"formula": "ZrS3", "space_group": "P2_1/m", "lattice_lengths_A": [5.143, 3.637, 9.022], "face": "(001)", "cells_in_the_ending": 1, "outer_planes_before_relaxing": "S₂, Zr at 1.6 Å, S at 2.5 Å", "on_the_relaxed_bare_face": "each element's outermost atom lies at a depth of 0.0 Å for S and 1.6 Å for Zr", "hse06_gap_eV": 1.97, "r2scan_rvv10_gap_without_spin_orbit_coupling_eV": 1.43, "spin_orbit_coupling_included": true, "bare_ionisation_energy_eV": 6.6, "bare_electron_affinity_eV": 4.64}, "film": {"formula": "WSe2", "space_group": "P6_3/mmc", "lattice_lengths_A": [3.299, 3.299, 13.083], "face": "(0001)", "cells_in_the_ending": 1, "outer_planes_before_relaxing": "Se, W at 1.7 Å", "on_the_relaxed_bare_face": "each element's outermost atom lies at a depth of 0.0 Å for Se and 1.7 Å for W", "note": "The lattice lengths are the unstrained crystal's, and the bare levels the strained film's.", "hse06_gap_eV": 1.42, "r2scan_rvv10_gap_without_spin_orbit_coupling_eV": 1.12, "spin_orbit_coupling_included": true, "bare_ionisation_energy_eV": 5.08, "bare_electron_affinity_eV": 3.67}, "fit": "10 cells of WSe₂(0001) on 5 of ZrS₃(001), with [14-50] along [120], in 93.5 Å² and 240 atoms; the film is strained by +4.3% and −4.9% in the plane and +0.7% along its normal", "values": {"valence_offset_eV": 1.5, "conduction_offset_eV": 0.95, "work_of_separation_J_per_m2": 0.3, "shortest_distance_across_A": 3.49, "interface_dipole_eV": -0.02, "alignment": "staggered (type II), with the lower conduction edge in ZrS₃ and the higher valence edge in WSe₂"}, "standard_errors": {}, "definitions": {"valence_offset_eV": "The film's valence edge less the substrate's.", "conduction_offset_eV": "The film's conduction edge less the substrate's.", "work_of_separation_J_per_m2": "The energy to part the interface into two relaxed slabs, with the film still strained.", "shortest_distance_across_A": "The shortest distance between an atom of the substrate and one of the film.", "interface_dipole_eV": "How far joining raises the film's levels against the substrate's, from where a common vacuum level puts them."}, "search": ["the learned potential PET-MAD, with D3's dispersion, relaxed 32 placings, and has a work of separation of 0.34 J/m² for this one", "ZrS₃ ends, before relaxing and in one cell of its face, in S₂, Zr at 1.6 Å, S at 2.5 Å", "WSe₂ ends, before relaxing and in one cell of its face, in Se, W at 1.7 Å"], "other_endings": [], "bonding": "shortest distance across 3.49 Å (Se–S, the film's atom first); contacts within 1.17 times their covalent radii and 0.7 Å of both atoms' shortest: none", "structure": {"cell_A": [[-7.273, 5.143, 0.0], [-3.637, -10.286, 0.0], [0.0, 0.0, 64.0]], "symbols": "S S Zr S S Zr S S S S Zr S S Zr S S S S Zr S S Zr S S S S Zr S S Zr S S S S Zr S S Zr S S S S Zr S S Zr S S S S Zr S S Zr S S S S Zr S S Zr S S S S Zr S S Zr S S S S Zr S S Zr S S S S Zr S S Zr S S S S Zr S S Zr S S S S Zr S S Zr S S S S Zr S S Zr S S S S Zr S S Zr S S Se W Se Se W Se Se W Se Se W Se Se W Se Se W Se Se W Se Se W Se Se W Se Se W Se Se W Se Se W Se Se W Se Se W Se Se W Se Se W Se Se W Se Se W Se Se W Se Se W Se Se W Se Se W Se Se W Se Se W Se Se W Se Se W Se Se W Se Se W Se Se W Se Se W Se Se W Se Se W Se Se W Se Se W Se Se W Se Se W Se Se W Se Se W Se Se W Se Se W Se", "substrate_atoms": 120, "positions_from_the_learned_potential_A": [[-6.36, -0.09, 6.81], [-6.37, -3.16, 6.82], [-4.55, -4.2, 8.39], [-4.55, -1.62, 9.3], [-6.37, -4.2, 10.25], [-6.36, -1.63, 11.16], [-4.55, -2.67, 12.72], [-4.55, -0.61, 12.74], [-6.36, -4.06, 15.76], [-6.36, -1.99, 15.78], [-4.55, -3.03, 17.34], [-4.55, -0.46, 18.24], [-6.36, -3.04, 19.21], [-6.36, -0.46, 20.11], [-4.55, -1.5, 21.67], [-4.55, -4.58, 21.69], [-6.36, -2.89, 24.71], [-6.36, -0.83, 24.73], [-4.55, -1.87, 26.29], [-4.54, -4.44, 27.2], [-6.37, -1.87, 28.15], [-6.37, -4.44, 29.05], [-4.53, -0.35, 30.6], [-4.56, -3.39, 30.59], [-10.0, -5.23, 6.81], [-6.37, 1.98, 6.82], [-4.55, 0.95, 8.39], [-8.18, -6.77, 9.3], [-6.37, 0.94, 10.25], [-6.36, 3.52, 11.16], [-4.55, 2.47, 12.72], [-8.18, -5.75, 12.74], [-6.36, 1.09, 15.76], [-6.36, 3.15, 15.78], [-4.55, 2.11, 17.34], [-8.18, -5.6, 18.24], [-6.36, 2.11, 19.21], [-10.0, -5.61, 20.11], [-8.18, -6.65, 21.67], [-4.55, 0.56, 21.69], [-6.36, 2.25, 24.71], [-6.36, 4.31, 24.73], [-8.18, -7.01, 26.29], [-4.54, 0.7, 27.19], [-6.36, 3.27, 28.16], [-6.36, 0.7, 29.05], [-8.19, -5.48, 30.63], [-4.53, 1.72, 30.65], [-2.73, -0.09, 6.81], [-2.73, -3.16, 6.82], [-8.18, 0.95, 8.39], [-0.91, -1.62, 9.3], [-2.73, -4.2, 10.25], [-2.73, -1.63, 11.16], [-8.18, 2.47, 12.72], [-0.91, -0.61, 12.74], [-2.73, -4.06, 15.76], [-2.73, -1.99, 15.78], [-8.18, 2.11, 17.34], [-0.91, -0.46, 18.24], [-2.73, -3.04, 19.21], [-2.73, -0.46, 20.11], [-0.91, -1.5, 21.67], [-8.18, 0.56, 21.69], [-2.73, -2.89, 24.71], [-2.73, -0.83, 24.73], [-0.91, -1.87, 26.29], [-8.18, 0.7, 27.2], [-2.72, -1.87, 28.15], [-2.73, -4.44, 29.05], [-0.91, -0.32, 30.64], [-8.18, 1.73, 30.63], [-6.36, -5.23, 6.81], [-6.37, -8.31, 6.82], [-4.55, -9.34, 8.39], [-4.55, -6.77, 9.3], [-2.73, 0.94, 10.25], [-6.36, -6.77, 11.16], [-4.55, -7.81, 12.72], [-4.55, -5.75, 12.74], [-2.73, 1.09, 15.76], [-6.36, -7.14, 15.78], [-4.55, -8.18, 17.34], [-4.55, -5.6, 18.24], [-6.36, -8.18, 19.21], [-6.36, -5.61, 20.11], [-4.55, -6.65, 21.67], [-0.91, 0.56, 21.69], [-6.36, -8.03, 24.71], [-6.36, -5.97, 24.73], [-4.55, -7.01, 26.29], [-4.54, -9.58, 27.19], [-6.36, -7.01, 28.16], [-2.72, 0.71, 29.05], [-4.55, -5.46, 30.65], [-4.54, -8.54, 30.62], [-2.73, -5.23, 6.81], [-10.01, -3.16, 6.82], [-8.18, -4.2, 8.39], [-8.18, -1.62, 9.3], [-10.0, -4.2, 10.25], [-2.73, -6.77, 11.16], [-8.18, -2.67, 12.72], [-8.18, -0.61, 12.74], [-10.0, -4.06, 15.76], [-2.73, -7.14, 15.78], [-8.18, -3.03, 17.34], [-8.18, -0.46, 18.24], [-10.0, -3.04, 19.21], [-2.73, -5.61, 20.11], [-8.18, -1.5, 21.67], [-8.18, -4.58, 21.69], [-10.0, -2.89, 24.71], [-2.73, -5.97, 24.73], [-8.18, -1.87, 26.29], [-8.18, -4.44, 27.19], [-2.73, -7.01, 28.16], [-10.0, -4.44, 29.05], [-8.17, -0.34, 30.62], [-8.19, -3.42, 30.63], [-6.15, -3.8, 57.19], [-8.08, -4.12, 55.52], [-6.16, -3.8, 53.86], [-8.04, -4.11, 50.51], [-6.12, -3.8, 48.84], [-8.04, -4.11, 47.16], [-6.13, -3.79, 43.92], [-8.05, -4.11, 42.25], [-6.13, -3.8, 40.58], [-7.52, -2.51, 37.39], [-5.6, -2.19, 35.73], [-7.51, -2.5, 34.05], [-2.88, -4.83, 57.19], [-4.8, -5.14, 55.52], [-2.88, -4.83, 53.86], [-4.77, -5.14, 50.51], [-2.85, -4.83, 48.84], [-4.77, -5.14, 47.16], [-2.86, -4.82, 43.92], [-4.77, -5.14, 42.25], [-2.85, -4.82, 40.58], [-4.25, -3.54, 37.39], [-2.33, -3.22, 35.73], [-4.24, -3.53, 34.06], [-5.43, -6.88, 57.19], [-7.35, -7.2, 55.52], [-5.43, -6.89, 53.86], [-7.31, -7.2, 50.51], [-5.39, -6.88, 48.84], [-7.31, -7.2, 47.16], [-5.4, -6.88, 43.92], [-7.32, -7.2, 42.25], [-5.4, -6.88, 40.58], [-6.8, -5.59, 37.37], [-4.87, -5.28, 35.72], [-6.78, -5.59, 34.04], [-4.34, 1.34, 57.19], [-6.26, 1.03, 55.52], [-4.34, 1.34, 53.86], [-6.22, 1.03, 50.51], [-4.3, 1.34, 48.84], [-6.22, 1.03, 47.16], [-4.31, 1.35, 43.92], [-6.23, 1.03, 42.25], [-4.31, 1.35, 40.58], [-5.7, 2.65, 37.38], [-7.42, -7.33, 35.71], [-5.71, 2.64, 34.04], [-6.88, -0.71, 57.19], [-8.8, -1.03, 55.52], [-6.88, -0.72, 53.86], [-8.77, -1.03, 50.51], [-6.85, -0.71, 48.84], [-8.77, -1.03, 47.16], [-6.86, -0.71, 43.92], [-8.77, -1.02, 42.25], [-6.85, -0.71, 40.58], [-8.25, 0.58, 37.39], [-6.33, 0.9, 35.73], [-8.25, 0.58, 34.07], [-9.43, -2.77, 57.19], [-4.08, -8.23, 55.52], [-9.43, -2.77, 53.86], [-4.04, -8.23, 50.51], [-9.39, -2.77, 48.84], [-4.04, -8.23, 47.16], [-9.4, -2.76, 43.92], [-4.05, -8.22, 42.25], [-9.4, -2.77, 40.58], [-3.52, -6.62, 37.38], [-8.87, -1.16, 35.73], [-3.51, -6.62, 34.04], [-1.06, 0.32, 57.19], [-2.99, -0.0, 55.52], [-1.07, 0.31, 53.86], [-2.95, 0.0, 50.51], [-1.03, 0.32, 48.84], [-2.95, 0.0, 47.16], [-1.04, 0.32, 43.92], [-2.96, 0.0, 42.25], [-1.04, 0.32, 40.58], [-2.43, 1.62, 37.37], [-4.15, -8.36, 35.71], [-2.43, 1.61, 34.04], [-3.61, -1.74, 57.19], [-5.53, -2.06, 55.52], [-3.61, -1.75, 53.86], [-5.49, -2.06, 50.51], [-3.57, -1.74, 48.84], [-5.49, -2.06, 47.16], [-3.58, -1.74, 43.92], [-5.5, -2.05, 42.25], [-3.58, -1.74, 40.58], [-4.97, -0.44, 37.39], [-3.06, -0.13, 35.72], [-4.98, -0.45, 34.06], [-8.7, -5.86, 57.19], [-6.99, 4.11, 55.52], [-8.7, -5.86, 53.86], [-6.95, 4.11, 50.51], [-8.67, -5.86, 48.84], [-6.95, 4.12, 47.16], [-8.67, -5.85, 43.92], [-6.96, 4.12, 42.25], [-8.67, -5.85, 40.58], [-10.07, -4.56, 37.37], [-8.15, -4.25, 35.71], [-10.06, -4.56, 34.03], [-7.61, 2.37, 57.19], [-2.26, -3.09, 55.52], [-7.61, 2.37, 53.86], [-2.22, -3.09, 50.51], [-7.57, 2.37, 48.84], [-2.22, -3.08, 47.16], [-7.58, 2.38, 43.92], [-2.23, -3.08, 42.25], [-7.58, 2.38, 40.58], [-1.7, -1.47, 37.38], [-7.06, 3.98, 35.71], [-1.71, -1.48, 34.05]], "relaxed_positions_A": [[-6.36, -0.09, 6.81], [-6.37, -3.16, 6.82], [-4.55, -4.2, 8.39], [-4.55, -1.62, 9.3], [-6.37, -4.2, 10.25], [-6.36, -1.63, 11.16], [-4.55, -2.67, 12.72], [-4.55, -0.61, 12.74], [-6.36, -4.06, 15.76], [-6.36, -1.99, 15.78], [-4.55, -3.03, 17.34], [-4.55, -0.46, 18.24], [-6.36, -3.04, 19.21], [-6.36, -0.46, 20.11], [-4.55, -1.5, 21.67], [-4.55, -4.58, 21.69], [-6.36, -2.89, 24.71], [-6.36, -0.83, 24.73], [-4.55, -1.87, 26.29], [-4.55, -4.44, 27.18], [-6.37, -1.87, 28.16], [-6.37, -4.44, 29.05], [-4.53, -0.35, 30.59], [-4.56, -3.38, 30.59], [-10.0, -5.23, 6.81], [-6.37, 1.98, 6.82], [-4.55, 0.95, 8.39], [-8.18, -6.77, 9.3], [-6.37, 0.94, 10.25], [-6.36, 3.52, 11.16], [-4.55, 2.47, 12.72], [-8.18, -5.75, 12.74], [-6.36, 1.09, 15.76], [-6.36, 3.15, 15.78], [-4.55, 2.11, 17.34], [-8.18, -5.6, 18.24], [-6.36, 2.11, 19.21], [-10.0, -5.61, 20.11], [-8.18, -6.65, 21.67], [-4.55, 0.56, 21.69], [-6.36, 2.25, 24.71], [-6.36, 4.31, 24.73], [-8.18, -7.01, 26.29], [-4.54, 0.7, 27.18], [-6.36, 3.27, 28.16], [-6.36, 0.7, 29.06], [-8.19, -5.49, 30.62], [-4.54, 1.72, 30.64], [-2.73, -0.09, 6.81], [-2.73, -3.16, 6.82], [-8.18, 0.95, 8.39], [-0.91, -1.62, 9.3], [-2.73, -4.2, 10.25], [-2.73, -1.63, 11.16], [-8.18, 2.47, 12.72], [-0.91, -0.61, 12.74], [-2.73, -4.06, 15.76], [-2.73, -1.99, 15.78], [-8.18, 2.11, 17.34], [-0.91, -0.46, 18.24], [-2.73, -3.04, 19.21], [-2.73, -0.46, 20.11], [-0.91, -1.5, 21.67], [-8.18, 0.56, 21.69], [-2.73, -2.89, 24.71], [-2.73, -0.83, 24.73], [-0.91, -1.87, 26.29], [-8.18, 0.7, 27.19], [-2.72, -1.87, 28.16], [-2.73, -4.44, 29.06], [-0.91, -0.32, 30.63], [-8.18, 1.73, 30.63], [-6.36, -5.23, 6.81], [-6.37, -8.31, 6.82], [-4.55, -9.34, 8.39], [-4.55, -6.77, 9.3], [-2.73, 0.94, 10.25], [-6.36, -6.77, 11.16], [-4.55, -7.81, 12.72], [-4.55, -5.75, 12.74], [-2.73, 1.09, 15.76], [-6.36, -7.14, 15.78], [-4.55, -8.18, 17.34], [-4.55, -5.6, 18.24], [-6.36, -8.18, 19.21], [-6.36, -5.61, 20.11], [-4.55, -6.65, 21.67], [-0.91, 0.56, 21.69], [-6.36, -8.03, 24.71], [-6.36, -5.97, 24.73], [-4.55, -7.01, 26.29], [-4.54, -9.58, 27.18], [-6.36, -7.01, 28.16], [-2.72, 0.71, 29.05], [-4.55, -5.45, 30.65], [-4.54, -8.54, 30.62], [-2.73, -5.23, 6.81], [-10.01, -3.16, 6.82], [-8.18, -4.2, 8.39], [-8.18, -1.62, 9.3], [-10.0, -4.2, 10.25], [-2.73, -6.77, 11.16], [-8.18, -2.67, 12.72], [-8.18, -0.61, 12.74], [-10.0, -4.06, 15.76], [-2.73, -7.14, 15.78], [-8.18, -3.03, 17.34], [-8.18, -0.46, 18.24], [-10.0, -3.04, 19.21], [-2.73, -5.61, 20.11], [-8.18, -1.5, 21.67], [-8.18, -4.58, 21.69], [-10.0, -2.89, 24.71], [-2.73, -5.97, 24.73], [-8.18, -1.87, 26.29], [-8.18, -4.44, 27.18], [-2.73, -7.01, 28.16], [-10.0, -4.44, 29.05], [-8.18, -0.34, 30.62], [-8.19, -3.42, 30.63], [-6.1, -3.73, 57.4], [-8.02, -4.04, 55.73], [-6.1, -3.73, 54.06], [-7.98, -4.04, 50.72], [-6.06, -3.73, 49.04], [-7.98, -4.04, 47.37], [-6.07, -3.72, 44.13], [-7.99, -4.04, 42.46], [-6.07, -3.72, 40.79], [-7.52, -2.51, 37.38], [-5.6, -2.19, 35.72], [-7.52, -2.5, 34.05], [-2.82, -4.76, 57.4], [-4.75, -5.07, 55.73], [-2.83, -4.76, 54.06], [-4.71, -5.07, 50.72], [-2.79, -4.76, 49.04], [-4.71, -5.07, 47.37], [-2.8, -4.75, 44.13], [-4.72, -5.07, 42.46], [-2.8, -4.75, 40.79], [-4.25, -3.54, 37.39], [-2.33, -3.22, 35.72], [-4.24, -3.54, 34.06], [-5.37, -6.81, 57.4], [-7.29, -7.13, 55.73], [-5.37, -6.82, 54.06], [-7.26, -7.13, 50.72], [-5.34, -6.81, 49.04], [-7.25, -7.13, 47.37], [-5.34, -6.81, 44.13], [-7.26, -7.12, 42.46], [-5.34, -6.81, 40.79], [-6.8, -5.6, 37.37], [-4.87, -5.28, 35.71], [-6.79, -5.59, 34.03], [-4.28, 1.42, 57.4], [-6.2, 1.1, 55.73], [-4.28, 1.41, 54.06], [-6.16, 1.1, 50.72], [-4.24, 1.42, 49.04], [-6.16, 1.1, 47.37], [-4.25, 1.42, 44.13], [-6.17, 1.1, 42.46], [-4.25, 1.42, 40.79], [-5.7, 2.64, 37.37], [-7.42, -7.34, 35.7], [-5.71, 2.63, 34.04], [-6.82, -0.64, 57.4], [-8.75, -0.96, 55.73], [-6.83, -0.65, 54.06], [-8.71, -0.96, 50.72], [-6.79, -0.64, 49.04], [-8.71, -0.96, 47.37], [-6.8, -0.64, 44.13], [-8.72, -0.95, 42.46], [-6.8, -0.64, 40.79], [-8.25, 0.58, 37.39], [-6.33, 0.89, 35.72], [-8.25, 0.58, 34.06], [-9.37, -2.7, 57.4], [-4.02, -8.16, 55.73], [-9.37, -2.7, 54.06], [-3.98, -8.16, 50.72], [-9.34, -2.7, 49.04], [-3.98, -8.16, 47.37], [-9.34, -2.69, 44.13], [-3.99, -8.15, 42.46], [-9.34, -2.7, 40.79], [-3.52, -6.63, 37.38], [-8.88, -1.17, 35.72], [-3.51, -6.62, 34.04], [-1.01, 0.39, 57.4], [-2.93, 0.07, 55.73], [-1.01, 0.38, 54.06], [-2.89, 0.07, 50.72], [-0.97, 0.39, 49.04], [-2.89, 0.07, 47.37], [-0.98, 0.39, 44.13], [-2.9, 0.08, 42.46], [-0.98, 0.39, 40.79], [-2.43, 1.61, 37.37], [-4.15, -8.37, 35.7], [-2.44, 1.6, 34.03], [-3.55, -1.67, 57.4], [-5.47, -1.99, 55.73], [-3.55, -1.67, 54.06], [-5.44, -1.99, 50.72], [-3.52, -1.67, 49.04], [-5.44, -1.98, 47.37], [-3.53, -1.67, 44.13], [-5.44, -1.98, 42.46], [-3.52, -1.67, 40.79], [-4.98, -0.45, 37.38], [-3.06, -0.14, 35.71], [-4.98, -0.45, 34.06], [-8.64, -5.78, 57.4], [-6.93, 4.18, 55.73], [-8.65, -5.79, 54.06], [-6.89, 4.19, 50.72], [-8.61, -5.78, 49.04], [-6.89, 4.19, 47.37], [-8.62, -5.78, 44.13], [-6.9, 4.19, 42.46], [-8.62, -5.78, 40.79], [-10.07, -4.56, 37.36], [-8.15, -4.25, 35.7], [-10.07, -4.56, 34.03], [-7.55, 2.44, 57.4], [-2.2, -3.02, 55.73], [-7.56, 2.44, 54.06], [-2.16, -3.01, 50.72], [-7.52, 2.44, 49.04], [-2.16, -3.01, 47.37], [-7.53, 2.45, 44.13], [-2.17, -3.01, 42.46], [-7.52, 2.45, 40.79], [-1.7, -1.47, 37.38], [-7.06, 3.98, 35.7], [-1.71, -1.49, 34.04]], "largest_force_eV_per_A": 0.026}, "notes_on_the_results": {"warnings": ["The joined cell has rearranged, moving an atom of Se in WSe₂ by 1.6 Å, and another search could end elsewhere.", "Alone, the slab of WSe₂ has rearranged, moving an atom of Se by 1.7 Å, much as in the joined cell. Its bare levels are that slab's, and the work is measured against it."]}, "run_times": ["structure search with the learned potential PET-MAD and D3 (240 atoms): 252 s on 16 vCPUs (Intel Xeon).", "r²SCAN+rVV10 potentials and edges of a bulk crystal in our DFT code, 2 runs (6 to 8 atoms): 6 to 8 s each on 16 vCPUs (AMD EPYC).", "HSE06 band edges of a bulk crystal in our DFT code, 2 runs (6 to 8 atoms): 9 to 15 s each on 16 vCPUs (AMD EPYC).", "r²SCAN+rVV10 relaxation of a slab in our DFT code, 3 runs (120 to 240 atoms): 63 to 483 s each on 16 vCPUs (AMD EPYC).", "r²SCAN+rVV10 single point of a slab in our DFT code (240 atoms): 520 s on 60 vCPUs (Intel Xeon).", "r²SCAN+rVV10 single point of a slab in our DFT code, 2 runs (120 atoms): 47 to 223 s each on 16 vCPUs (AMD EPYC)."]}